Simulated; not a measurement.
{"formula": "ScPt2Ge", "space_group": "P6_3/mmc", "property": "orbital make-up of the electronic states", "method": {"name": "r²SCAN, with Löwdin's projections of the states", "program": "our DFT code", "known_error": "In our tests on 61 crystals, our DFT code and VASP agreed within 0.05 eV on a centre and 1 point on a share nine times in ten, but another choice of orbitals often changes a share by 10 to 60% of itself, and typically moves a centre by 0.1 eV, or by 0.3 for an early metal's d and 0.7 for a metal's p."}, "notes": ["Our DFT code projects the states on free atoms' orbitals, made orthogonal by Löwdin's method, and our own script averages over energy, so counts and shares are approximate.", "A shell's centre is the mean energy of the middle 80% of its filled states, over all its element's atoms, and its marks are the means around their 10% and 90% points. Its count includes its share of the bonds, so a formally empty shell has one too.", "Energies are from the Fermi level, and states are counted down to −12 eV, or −17 for Sc 3d, Ge 4s and Ge 4p. A shell may have gaps between its marks, so its centre is a mean and needn't be a level. Weight in a distant band can pull a mark far out, and the centre too.", "Densities of states are of both spins, and are converged to about 5%, except beside narrow peaks and in dips. Those at the Fermi level are averaged over about 0.1 eV, so beside a steep edge they take in its tail.", "The rest of the states lies in shells that aren't named, such as most elements' outer s, or in no orbital, as between the atoms. Most metals' empty p shells aren't projected on, so their neighbours' counts and shares take in part of that weight.", "The d shell of Sc is wide enough to take in part of the neighbours' states, so its weight in the filled states and at the Fermi level can be too high.", "These states are calculated without spin–orbit coupling, which would split Pt 5d."], "values": {"filled_shells": {"Sc 3d": {"electrons_per_atom": 1.7, "centre_eV": -2.54, "lower_mark_eV": -6.3, "upper_mark_eV": -0.3}, "Pt 5d": {"electrons_per_atom": 9.0, "centre_eV": -3.77, "lower_mark_eV": -5.8, "upper_mark_eV": -1.8}, "Ge 4s": {"electrons_per_atom": 1.5, "centre_eV": -9.43, "lower_mark_eV": -11.1, "upper_mark_eV": -2.4}, "Ge 4p": {"electrons_per_atom": 3.0, "centre_eV": -4.17, "lower_mark_eV": -6.9, "upper_mark_eV": -0.6}}, "states_at_the_fermi_level_per_eV_per_atom": 0.33, "mean_states_per_eV_per_atom_in_ranges_from_the_fermi_level": {"−1.5 to 0 eV": 0.51, "−0.3 to 0 eV": 0.45, "0 to 0.3 eV": 0.28, "0 to 1.5 eV": 0.41}, "shares_at_the_fermi_level_percent": {"Sc 3d": 32, "Pt 5d": 25, "Ge 4p": 25, "Ge 4s": 3, "the rest": 15}, "states_at_the_fermi_level_per_eV_per_atom_of_its_element": {"Sc 3d": 0.42, "Pt 5d": 0.17, "Ge 4s": 0.033, "Ge 4p": 0.33}}, "structure": {"cell": {"a": 4.252, "c": 8.699}, "sites": [["Sc", "2c", "1/3", "2/3", 0.25], ["Pt", "4f", "1/3", "2/3", 0.5878], ["Ge", "2a", 0, 0, 0]], "relaxed_in": "r²SCAN", "starting_structure": "a guess, made by putting other elements into a known structure and scaling its cell"}, "ground_state": {"method": "r²SCAN", "program": "our DFT code", "energy_above_hull_meV_per_atom": 29, "magnetic_order": "none"}, "notes_on_the_results": {"notes": ["Within 1.5 eV of the Fermi level the density of states, per eV and atom and averaged over about 0.1 eV, is highest (0.99) at +1.15 eV. It stays above half of that from +0.98 to +1.48 eV. Within 1.5 eV of the Fermi level it is lowest (0.14) at +0.75 eV.", "The remaining notes are on the crystal's structure and ground state.", "The crystal lies 29 meV per atom above another structure of this formula, one built by analogy with a form of ScPt₂Si, in space group Cmcm."]}, "run_times": {"this_property": ["Our DFT code, r²SCAN single point with density of states (8 atoms, 400 k-points, 2,592-point k-mesh for the density of states): 30 s on 4 vCPUs (AMD EPYC)."]}}